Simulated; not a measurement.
{"material": "P-3m1 Nd₂O₂S(0001) on P6₃/mmc WS₂(0001)", "family": "junctions of semiconductors and insulators", "design": {"substrate": "WS2", "film": "Nd2O2S", "fit": 1}, "method": "One abrupt interface between two stoichiometric slabs in vacuum, at 0 K, with the film strained to the substrate. Indices are on the axes of each space group's standard setting. Each crystal was relaxed beforehand in r²SCAN+rVV10 in VASP. The learned potential PET-MAD ranked its faces and endings, and with D3 chose the arrangement, and but for magnetic metals and some other magnets set the film's thinning and inner displacements and each slab's far face, which DFT holds as they are. r²SCAN+rVV10 in our DFT code (PAW, 480 eV, dipole correction) relaxed up to 6 Å on each side of the interface, and the same atoms of each slab alone, for up to three pairs of endings. The values are those of the pair with the highest work of separation less the cost of its two cuts, which is the potential's less what the bare slabs gain in DFT. Band edges are those of the unstrained bulk crystals in HSE06, plus any spin–orbit shift from r²SCAN in VASP, lined up by the atoms' potentials in each slab's middle, and followed to the interface along any field there.", "check_against_measurements": {"summary": "The valence offsets were compared with published measurements on 103 pairs, whatever face was measured, and the conduction offsets on 40, many of them derived from measured gaps. They were 0.91 and 0.93 eV off (root mean square). Half of the valence offsets were within 0.38 eV, but 19 missed by over 1 eV, and the worst by 3.9 eV. Sorted afterwards, those with a face that is said to be made neutral by a partly filled plane, or with a warning of a field, did no better than predicting no change, and those with a gap of over 6 eV were about 1.2 eV off. The work and the dipole are unchecked. About a fifth of the library was added after this comparison: most of its magnets, ordered alloys and semimetals, every crystal of over 24 atoms, and those with Pr, Nd or a noble gas.", "properties": {"valence offset": {"bar": "missed, with a mean error in a change of 0.92 eV, against a bar of 0.35 and 1.76 for predicting no change", "least_change_taken_as_resolved": "0.95 eV"}, "conduction offset": {"bar": "missed, with a mean error in a change of 0.70 eV, against a bar of 0.35 and 1.42 for predicting no change", "least_change_taken_as_resolved": "0.95 eV"}}}, "warnings": ["The 4f electrons of Nd are held in the core, as for a trivalent atom, by pslibrary's PAW files with an added f projector that was set by agreement with VASP.", "In real Nd₂O₂S, 4f levels can lie inside this gap, which may then be narrower by half an eV or more, and neither code has them.", "Nothing tests how far the two crystals would react in time, or whether this interface could be grown. Other faces, endings or oxygen contents can give very different values."], "substrate": {"formula": "WS2", "space_group": "P6_3/mmc", "lattice_lengths_A": [3.167, 3.167, 12.419], "face": "(0001)", "cells_in_the_ending": 1, "outer_planes_before_relaxing": "S, W at 1.6 Å", "on_the_relaxed_bare_face": "each element's outermost atom lies at a depth of 0.0 Å for S and 1.6 Å for W", "hse06_gap_eV": 1.5, "r2scan_rvv10_gap_without_spin_orbit_coupling_eV": 1.11, "spin_orbit_coupling_included": true, "bare_ionisation_energy_eV": 5.46, "bare_electron_affinity_eV": 3.95}, "film": {"formula": "Nd2O2S", "space_group": "P-3m1", "lattice_lengths_A": [3.958, 3.958, 6.808], "face": "(0001)", "cells_in_the_ending": 1, "outer_planes_before_relaxing": "O, Nd at 0.6 Å, S at 2.5 Å", "on_the_relaxed_bare_face": "each element's outermost atom lies at a depth of 0.0 Å for O, 0.5 Å for Nd and 2.4 Å for S", "note": "The lattice lengths are the unstrained crystal's, and the bare levels the strained film's.", "hse06_gap_eV": 3.89, "r2scan_rvv10_gap_without_spin_orbit_coupling_eV": 3.18, "spin_orbit_coupling_included": true, "bare_ionisation_energy_eV": 5.52, "bare_electron_affinity_eV": 1.63}, "fit": "7 cells of Nd₂O₂S(0001) on 12 of WS₂(0001), with [5-4-10] along [1-100], in 104.3 Å² and 249 atoms; the film is strained by +4.8% and +4.8% in the plane and −4.5% along its normal", "values": {"valence_offset_eV": -0.08, "conduction_offset_eV": 2.3, "work_of_separation_J_per_m2": 0.41, "shortest_distance_across_A": 2.91, "interface_dipole_eV": -0.02, "alignment": "between types I and II, as the two valence edges are nearly level"}, "standard_errors": {}, "definitions": {"valence_offset_eV": "The film's valence edge less the substrate's.", "conduction_offset_eV": "The film's conduction edge less the substrate's.", "work_of_separation_J_per_m2": "The energy to part the interface into two relaxed slabs, with the film still strained.", "shortest_distance_across_A": "The shortest distance between an atom of the substrate and one of the film.", "interface_dipole_eV": "How far joining raises the film's levels against the substrate's, from where a common vacuum level puts them."}, "search": ["the learned potential PET-MAD, with D3's dispersion, relaxed 32 placings, and has a work of separation of 0.61 J/m² for this one", "WS₂ ends, before relaxing and in one cell of its face, in S, W at 1.6 Å", "Nd₂O₂S ends, before relaxing and in one cell of its face, in O, Nd at 0.6 Å, S at 2.5 Å", "the potential has no spin, and was given La in place of Nd"], "other_endings": [], "bonding": "shortest distance across 2.91 Å (O–S, the film's atom first); contacts within 1.17 times their covalent radii and 0.7 Å of both atoms' shortest: Nd–S 5.8 per nm² at 3.28–3.58 Å", "structure": {"cell_A": [[0.0, 10.972, 0.0], [-9.502, -5.486, 0.0], [0.0, 0.0, 56.0]], "symbols": "S W S S W S S W S S W S S W S S W S S W S S W S S W S S W S S W S S W S S W S S W S S W S S W S S W S S W S S W S S W S S W S S W S S W S S W S S W S S W S S W S S W S S W S S W S S W S S W S S W S S W S S W S S W S S W S S W S S W S S W S S W S S W S S W S S W S S W S S W S S W S S W S O Nd S Nd O O Nd S Nd O O Nd S Nd O O Nd S Nd O O Nd S Nd O O Nd S Nd O O Nd S Nd O O Nd S Nd O O Nd S Nd O O Nd S Nd O O Nd S Nd O O Nd S Nd O O Nd S Nd O O Nd S Nd O O Nd S Nd O O Nd S Nd O O Nd S Nd O O Nd S Nd O O Nd S Nd O O Nd S Nd O O Nd S Nd O", "substrate_atoms": 144, "positions_from_the_learned_potential_A": [[-6.33, -1.83, 6.68], [-7.92, -0.92, 8.24], [-6.33, -1.83, 9.8], [-7.92, -0.91, 12.85], [-6.33, -1.83, 14.41], [-7.92, -0.91, 15.98], [-6.33, -1.83, 19.06], [-7.92, -0.91, 20.62], [-6.33, -1.83, 22.19], [-7.94, -0.91, 25.21], [-6.35, -1.83, 26.75], [-7.91, -0.91, 28.32], [-3.17, 9.14, 6.68], [-4.75, -0.92, 8.24], [-3.17, 9.14, 9.8], [-4.75, -0.91, 12.85], [-3.17, -1.83, 14.41], [-4.75, -0.91, 15.98], [-3.17, -1.83, 19.06], [-4.75, -0.91, 20.62], [-3.17, -1.83, 22.19], [-4.74, -0.92, 25.22], [-3.18, 9.13, 26.81], [-4.79, -0.93, 28.34], [-4.75, 0.91, 6.68], [-6.34, 1.83, 8.24], [-4.75, 0.91, 9.8], [-6.33, 1.83, 12.85], [-4.75, 0.91, 14.41], [-6.33, 1.83, 15.98], [-4.75, 0.91, 19.06], [-6.33, 1.83, 20.62], [-4.75, 0.91, 22.19], [-6.33, 1.84, 25.23], [-4.76, 0.9, 26.79], [-6.33, 1.81, 28.35], [-6.33, 3.66, 6.68], [-7.92, 4.57, 8.24], [-6.33, 3.66, 9.8], [-7.92, 4.57, 12.85], [-6.33, 3.66, 14.41], [-7.92, 4.57, 15.98], [-6.33, 3.66, 19.06], [-7.92, 4.57, 20.62], [-6.33, 3.66, 22.19], [-7.93, 4.57, 25.26], [-6.34, 3.66, 26.82], [-7.92, 4.59, 28.38], [-1.58, 0.91, 6.68], [-3.17, 1.83, 8.24], [-1.58, 0.91, 9.8], [-3.17, 1.83, 12.85], [-1.58, 0.91, 14.41], [-3.17, 1.83, 15.98], [-1.58, 0.91, 19.06], [-3.17, 1.83, 20.62], [-1.58, 0.91, 22.19], [-3.17, 1.83, 25.26], [-1.6, 0.92, 26.83], [-3.19, 1.82, 28.38], [-3.17, 3.66, 6.68], [-4.75, 4.57, 8.24], [-3.17, 3.66, 9.8], [-4.75, 4.57, 12.85], [-3.17, 3.66, 14.41], [-4.75, 4.57, 15.98], [-3.17, 3.66, 19.06], [-4.75, 4.57, 20.62], [-3.17, 3.66, 22.19], [-4.75, 4.57, 25.26], [-3.17, 3.66, 26.83], [-4.76, 4.58, 28.39], [-4.75, 6.4, 6.68], [-6.34, 7.31, 8.24], [-4.75, 6.4, 9.8], [-6.33, 7.31, 12.85], [-4.75, 6.4, 14.41], [-6.33, 7.31, 15.98], [-4.75, 6.4, 19.06], [-6.33, 7.31, 20.62], [-4.75, 6.4, 22.19], [-6.34, 7.29, 25.23], [-4.76, 6.4, 26.81], [-6.36, -3.63, 28.35], [-7.92, 6.4, 6.68], [-0.0, 1.83, 8.24], [-7.92, 6.4, 9.8], [-0.0, 1.83, 12.85], [-7.92, -4.57, 14.41], [-0.0, 1.83, 15.98], [-7.92, -4.57, 19.06], [-0.0, 1.83, 20.62], [-7.92, -4.57, 22.19], [-0.02, 1.82, 25.25], [-7.93, -4.56, 26.81], [-0.01, 1.86, 28.36], [-9.5, -1.83, 6.68], [-1.58, 4.57, 8.24], [-9.5, -1.83, 9.8], [-1.58, 4.57, 12.85], [-0.0, 3.66, 14.41], [-1.58, 4.57, 15.98], [-0.0, 3.66, 19.06], [-1.58, 4.57, 20.62], [-0.0, 3.66, 22.19], [-1.6, 4.58, 25.25], [-0.01, 3.67, 26.79], [-1.58, 4.57, 28.38], [-1.58, 6.4, 6.68], [-3.17, 7.31, 8.24], [-1.58, 6.4, 9.8], [-3.17, 7.31, 12.85], [-1.58, 6.4, 14.41], [-3.17, 7.31, 15.98], [-1.58, 6.4, 19.06], [-3.17, 7.31, 20.62], [-1.58, 6.4, 22.19], [-3.17, 7.31, 25.25], [-1.59, 6.4, 26.82], [-3.18, 7.31, 28.38], [-7.92, 0.91, 6.68], [-0.0, 7.31, 8.24], [-7.92, 0.91, 9.8], [-0.0, 7.31, 12.85], [-7.92, 0.91, 14.41], [-0.0, 7.31, 15.98], [-7.92, 0.91, 19.06], [-0.0, 7.31, 20.62], [-7.92, 0.91, 22.19], [-0.01, 7.33, 25.25], [-7.91, 0.92, 26.78], [-9.48, 1.81, 28.36], [-9.5, 3.66, 6.68], [-1.58, 10.06, 8.24], [-9.5, 3.66, 9.8], [-1.58, 10.06, 12.85], [-0.0, 9.14, 14.41], [-1.58, 10.06, 15.98], [-0.0, 9.14, 19.06], [-1.58, 10.06, 20.62], [-0.0, 9.14, 22.19], [-1.59, -0.92, 25.27], [-0.0, 9.14, 26.83], [-1.6, -0.92, 28.38], [-6.02, -1.93, 49.32], [-4.21, -0.36, 48.79], [-6.48, 0.43, 46.87], [-6.02, -1.93, 44.94], [-4.22, -0.36, 44.32], [-6.03, -1.93, 42.59], [-4.22, -0.36, 42.03], [-6.48, 0.42, 40.21], [-6.03, -1.93, 38.39], [-4.22, -0.36, 37.82], [-6.03, -1.93, 36.09], [-4.22, -0.37, 35.44], [-6.48, 0.42, 33.58], [-6.02, -1.94, 31.58], [-4.18, -0.32, 31.21], [-1.95, 9.83, 49.32], [-0.14, 0.43, 48.79], [-2.41, 1.21, 46.87], [-1.95, 9.83, 44.94], [-0.15, 0.42, 44.32], [-1.96, 9.83, 42.59], [-0.15, 0.42, 42.03], [-2.41, 1.2, 40.21], [-1.96, 9.82, 38.39], [-0.15, 0.42, 37.82], [-1.96, 9.83, 36.09], [-0.15, 0.41, 35.45], [-2.41, 1.21, 33.6], [-1.95, 9.84, 31.63], [-0.15, 0.37, 31.19], [-3.31, 5.91, 49.32], [-1.5, 7.48, 48.79], [-3.76, 8.26, 46.87], [-3.31, 5.91, 44.94], [-1.5, 7.47, 44.32], [-3.31, 5.91, 42.59], [-1.5, 7.47, 42.03], [-3.77, 8.26, 40.21], [-3.31, 5.91, 38.39], [-1.5, 7.47, 37.82], [-3.31, 5.91, 36.09], [-1.51, 7.46, 35.44], [-3.78, 8.26, 33.59], [-3.33, 5.92, 31.57], [-1.49, 7.48, 31.19], [-7.38, 5.13, 49.32], [-5.57, 6.7, 48.79], [-7.84, -3.49, 46.87], [-7.38, 5.13, 44.94], [-5.58, 6.69, 44.32], [-7.39, 5.12, 42.59], [-5.58, 6.69, 42.03], [-7.84, -3.5, 40.21], [-7.39, 5.12, 38.39], [-5.58, 6.69, 37.82], [-7.39, 5.12, 36.09], [-5.58, 6.68, 35.44], [-7.84, -3.51, 33.59], [-7.41, 5.1, 31.61], [-5.52, 6.71, 31.2], [-8.74, 1.21, 49.32], [-6.93, 2.78, 48.79], [-9.19, 3.56, 46.87], [-8.74, 1.21, 44.94], [-6.93, 2.77, 44.32], [-8.74, 1.2, 42.59], [-6.93, 2.77, 42.03], [-9.2, 3.55, 40.21], [-8.74, 1.2, 38.39], [-6.93, 2.77, 37.82], [-8.74, 1.2, 36.09], [-6.93, 2.77, 35.44], [-9.2, 3.55, 33.61], [-8.78, 1.23, 31.6], [-7.02, 2.82, 31.19], [-0.59, 2.78, 49.32], [-8.28, -1.14, 48.79], [-1.05, 5.13, 46.87], [-0.59, 2.78, 44.94], [-8.29, -1.15, 44.32], [-0.6, 2.77, 42.59], [-8.29, -1.15, 42.03], [-1.05, 5.12, 40.21], [-0.6, 2.77, 38.39], [-8.29, -1.15, 37.82], [-0.6, 2.77, 36.09], [-8.29, -1.15, 35.44], [-1.06, 5.13, 33.59], [-0.59, 2.77, 31.6], [-8.33, -1.22, 31.23], [-4.66, 1.99, 49.32], [-2.85, 3.56, 48.79], [-5.12, 4.34, 46.87], [-4.66, 1.99, 44.94], [-2.86, 3.56, 44.32], [-4.67, 1.99, 42.59], [-2.86, 3.56, 42.03], [-5.12, 4.34, 40.21], [-4.67, 1.99, 38.39], [-2.86, 3.56, 37.82], [-4.67, 1.99, 36.09], [-2.86, 3.55, 35.44], [-5.13, 4.33, 33.59], [-4.64, 2.0, 31.58], [-2.88, 3.52, 31.2]], "relaxed_positions_A": [[-6.33, -1.83, 6.68], [-7.92, -0.92, 8.24], [-6.33, -1.83, 9.8], [-7.92, -0.91, 12.85], [-6.33, -1.83, 14.41], [-7.92, -0.91, 15.98], [-6.33, -1.83, 19.06], [-7.92, -0.91, 20.62], [-6.33, -1.83, 22.19], [-7.93, -0.91, 25.25], [-6.34, -1.83, 26.8], [-7.9, -0.91, 28.38], [-3.17, 9.14, 6.68], [-4.75, -0.92, 8.24], [-3.17, 9.14, 9.8], [-4.75, -0.91, 12.85], [-3.17, -1.83, 14.41], [-4.75, -0.91, 15.98], [-3.17, -1.83, 19.06], [-4.75, -0.91, 20.62], [-3.17, -1.83, 22.19], [-4.73, -0.92, 25.27], [-3.18, 9.13, 26.88], [-4.79, -0.93, 28.4], [-4.75, 0.91, 6.68], [-6.34, 1.83, 8.24], [-4.75, 0.91, 9.8], [-6.33, 1.83, 12.85], [-4.75, 0.91, 14.41], [-6.33, 1.83, 15.98], [-4.75, 0.91, 19.06], [-6.33, 1.83, 20.62], [-4.75, 0.91, 22.19], [-6.33, 1.84, 25.29], [-4.75, 0.9, 26.85], [-6.33, 1.81, 28.42], [-6.33, 3.66, 6.68], [-7.92, 4.57, 8.24], [-6.33, 3.66, 9.8], [-7.92, 4.57, 12.85], [-6.33, 3.66, 14.41], [-7.92, 4.57, 15.98], [-6.33, 3.66, 19.06], [-7.92, 4.57, 20.62], [-6.33, 3.66, 22.19], [-7.93, 4.57, 25.33], [-6.33, 3.65, 26.89], [-7.9, 4.59, 28.46], [-1.58, 0.91, 6.68], [-3.17, 1.83, 8.24], [-1.58, 0.91, 9.8], [-3.17, 1.83, 12.85], [-1.58, 0.91, 14.41], [-3.17, 1.83, 15.98], [-1.58, 0.91, 19.06], [-3.17, 1.83, 20.62], [-1.58, 0.91, 22.19], [-3.16, 1.83, 25.32], [-1.59, 0.92, 26.9], [-3.19, 1.82, 28.45], [-3.17, 3.66, 6.68], [-4.75, 4.57, 8.24], [-3.17, 3.66, 9.8], [-4.75, 4.57, 12.85], [-3.17, 3.66, 14.41], [-4.75, 4.57, 15.98], [-3.17, 3.66, 19.06], [-4.75, 4.57, 20.62], [-3.17, 3.66, 22.19], [-4.75, 4.57, 25.32], [-3.17, 3.66, 26.89], [-4.75, 4.58, 28.46], [-4.75, 6.4, 6.68], [-6.34, 7.31, 8.24], [-4.75, 6.4, 9.8], [-6.33, 7.31, 12.85], [-4.75, 6.4, 14.41], [-6.33, 7.31, 15.98], [-4.75, 6.4, 19.06], [-6.33, 7.31, 20.62], [-4.75, 6.4, 22.19], [-6.34, 7.29, 25.28], [-4.76, 6.4, 26.87], [-6.34, -3.63, 28.41], [-7.92, 6.4, 6.68], [-0.0, 1.83, 8.24], [-7.92, 6.4, 9.8], [0.0, 1.83, 12.85], [-7.92, -4.57, 14.41], [0.0, 1.83, 15.98], [-7.92, -4.57, 19.06], [0.0, 1.83, 20.62], [-7.92, -4.57, 22.19], [-0.02, 1.82, 25.31], [-7.93, -4.56, 26.88], [-0.0, 1.86, 28.44], [-9.5, -1.83, 6.68], [-1.58, 4.57, 8.24], [-9.5, -1.83, 9.8], [-1.58, 4.57, 12.85], [0.0, 3.66, 14.41], [-1.58, 4.57, 15.98], [0.0, 3.66, 19.06], [-1.58, 4.57, 20.62], [0.0, 3.66, 22.19], [-1.6, 4.58, 25.31], [-0.0, 3.67, 26.85], [-1.57, 4.57, 28.44], [-1.58, 6.4, 6.68], [-3.17, 7.31, 8.24], [-1.58, 6.4, 9.8], [-3.17, 7.31, 12.85], [-1.58, 6.4, 14.41], [-3.17, 7.31, 15.98], [-1.58, 6.4, 19.06], [-3.17, 7.31, 20.62], [-1.58, 6.4, 22.19], [-3.17, 7.31, 25.32], [-1.58, 6.4, 26.88], [-3.18, 7.3, 28.45], [-7.92, 0.91, 6.68], [-0.0, 7.31, 8.24], [-7.92, 0.91, 9.8], [0.0, 7.31, 12.85], [-7.92, 0.91, 14.41], [0.0, 7.31, 15.98], [-7.92, 0.91, 19.06], [0.0, 7.31, 20.62], [-7.92, 0.91, 22.19], [-0.01, 7.33, 25.32], [-7.91, 0.91, 26.84], [-9.48, 1.8, 28.44], [-9.5, 3.66, 6.68], [-1.58, 10.06, 8.24], [-9.5, 3.66, 9.8], [-1.58, 10.06, 12.85], [0.0, 9.14, 14.41], [-1.58, 10.06, 15.98], [0.0, 9.14, 19.06], [-1.58, 10.06, 20.62], [0.0, 9.14, 22.19], [-1.58, -0.92, 25.34], [0.0, 9.14, 26.91], [-1.61, -0.92, 28.46], [-6.02, -1.93, 49.19], [-4.21, -0.36, 48.66], [-6.48, 0.42, 46.73], [-6.02, -1.93, 44.81], [-4.22, -0.36, 44.19], [-6.03, -1.93, 42.46], [-4.22, -0.36, 41.9], [-6.48, 0.42, 40.08], [-6.03, -1.93, 38.25], [-4.22, -0.36, 37.69], [-6.03, -1.93, 35.96], [-4.22, -0.36, 35.39], [-6.48, 0.42, 33.56], [-6.03, -1.93, 31.74], [-4.2, -0.33, 31.24], [-1.95, 9.83, 49.19], [-0.14, 0.42, 48.66], [-2.41, 1.21, 46.73], [-1.95, 9.83, 44.81], [-0.15, 0.42, 44.19], [-1.96, 9.82, 42.46], [-0.15, 0.42, 41.9], [-2.41, 1.2, 40.08], [-1.96, 9.82, 38.25], [-0.15, 0.42, 37.69], [-1.96, 9.82, 35.96], [-0.15, 0.42, 35.39], [-2.41, 1.21, 33.56], [-1.94, 9.83, 31.71], [-0.15, 0.4, 31.22], [-3.31, 5.91, 49.19], [-1.5, 7.48, 48.66], [-3.76, 8.26, 46.73], [-3.31, 5.91, 44.81], [-1.51, 7.47, 44.19], [-3.32, 5.91, 42.46], [-1.51, 7.47, 41.9], [-3.77, 8.26, 40.08], [-3.32, 5.9, 38.25], [-1.51, 7.47, 37.69], [-3.32, 5.91, 35.96], [-1.51, 7.47, 35.39], [-3.77, 8.26, 33.56], [-3.33, 5.91, 31.7], [-1.5, 7.49, 31.22], [-7.38, 5.13, 49.19], [-5.57, 6.69, 48.66], [-7.84, -3.49, 46.73], [-7.38, 5.13, 44.81], [-5.58, 6.69, 44.19], [-7.39, 5.12, 42.46], [-5.58, 6.69, 41.9], [-7.84, -3.5, 40.08], [-7.39, 5.12, 38.25], [-5.58, 6.69, 37.69], [-7.39, 5.12, 35.96], [-5.58, 6.69, 35.39], [-7.84, -3.5, 33.56], [-7.4, 5.09, 31.71], [-5.54, 6.68, 31.23], [-8.74, 1.21, 49.19], [-6.93, 2.78, 48.66], [-9.19, 3.56, 46.73], [-8.74, 1.21, 44.81], [-6.94, 2.77, 44.19], [-8.75, 1.2, 42.46], [-6.94, 2.77, 41.9], [-9.2, 3.55, 40.08], [-8.75, 1.2, 38.25], [-6.94, 2.77, 37.69], [-8.75, 1.2, 35.96], [-6.93, 2.77, 35.39], [-9.2, 3.55, 33.57], [-8.77, 1.23, 31.72], [-6.99, 2.79, 31.23], [-0.59, 2.77, 49.19], [-8.28, -1.14, 48.66], [-1.05, 5.13, 46.73], [-0.59, 2.78, 44.81], [-8.29, -1.15, 44.19], [-0.6, 2.77, 42.46], [-8.29, -1.15, 41.9], [-1.05, 5.12, 40.08], [-0.6, 2.77, 38.25], [-8.29, -1.15, 37.69], [-0.6, 2.77, 35.96], [-8.29, -1.15, 35.39], [-1.06, 5.12, 33.56], [-0.6, 2.76, 31.71], [-8.29, -1.17, 31.25], [-4.67, 1.99, 49.19], [-2.86, 3.56, 48.66], [-5.12, 4.34, 46.73], [-4.67, 1.99, 44.81], [-2.86, 3.55, 44.19], [-4.67, 1.99, 42.46], [-2.86, 3.55, 41.9], [-5.13, 4.34, 40.08], [-4.67, 1.99, 38.25], [-2.86, 3.55, 37.69], [-4.67, 1.99, 35.96], [-2.86, 3.56, 35.39], [-5.13, 4.33, 33.56], [-4.65, 1.99, 31.71], [-2.86, 3.54, 31.23]], "largest_force_eV_per_A": 0.066}, "notes_on_the_results": {"warnings": ["In the slab of Nd₂O₂S, the elements' potentials have shifted from the bulk's by amounts that differ by 0.27 eV, and their mean places its edges."]}, "run_times": ["structure search with the learned potential PET-MAD and D3 (249 atoms): 181 s on 16 vCPUs (Intel Xeon).", "r²SCAN+rVV10 potentials and edges of a bulk crystal in our DFT code, 2 runs (5 to 6 atoms): 6 to 7 s each on 16 vCPUs (AMD EPYC).", "HSE06 band edges of a bulk crystal in our DFT code (6 atoms): 10 s on 16 vCPUs (AMD EPYC).", "HSE06 band edges of a bulk crystal in our DFT code (5 atoms): 36 s on 16 vCPUs (AMD EPYC).", "r²SCAN+rVV10 relaxation of a slab in our DFT code, 3 runs (105 to 249 atoms): 52 to 2,531 s each on 16 vCPUs (AMD EPYC).", "r²SCAN+rVV10 single point of a slab in our DFT code, 3 runs (105 to 249 atoms): 15 to 277 s each on 16 vCPUs (AMD EPYC)."]}